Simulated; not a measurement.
{"series": "Adsorption of compounds of Ru on a free monolayer of WSe₂", "what_changes": "the ligands", "about": "These values are gathered from the members' own records, and the series may have further members that aren't given here. A pair of members is compared in the methods that have both. The methods disagree on it if two put it in opposite orders, each by more than any stated margin, and it's otherwise too close to tell if one is within that margin. Signs are counted likewise. A percentage is null where the mean size is within the margin. Agreement between methods doesn't show that they're right.", "quantities": [{"quantity": "adsorption energy, in eV", "methods_and_checks": ["Plane-wave PAW DFT, with one adsorbate in a periodic slab's cell. A learned potential proposed the poses, r²SCAN+rVV10 relaxed the best, and the other functionals took its lowest structure, which they relaxed again on metals and left as it was elsewhere, so another form may be lower in them. Each value is for the lowest structure found in which the adsorbate stays whole, counted from the clean slab and the free adsorbate, and is negative for binding. A member that reacted in every start, or in effect in its lowest structure, is missing. Reactions weren't searched for and no barrier was calculated, so a member with no remark on a lower product may be only metastable too. Members can also differ in their cell, as each one's coverage shows, and unlike surfaces in their slab's thickness and in how fully they're ended."], "members": [{"member": "RuO4", "note": "0.7 per nm²; no bond to the surface; its class is unchecked against measurements; its own record has a doubt", "r²SCAN+rVV10": -0.46, "rev-vdW-DF2": -0.4, "RPBE-D3": -0.56, "HSE06-D3": -0.62}, {"member": "RuCp2", "note": "0.7 per nm²; no bond to the surface; its class is unchecked against measurements", "r²SCAN+rVV10": -0.47, "rev-vdW-DF2": -0.42, "RPBE-D3": -0.58, "HSE06-D3": -0.75, "ωB97M-V": -0.58}, {"member": "Ru(EtCp)2", "note": "0.7 per nm²; no bond to the surface; its class is unchecked against measurements", "r²SCAN+rVV10": -0.67, "rev-vdW-DF2": -0.63, "RPBE-D3": -0.81, "HSE06-D3": -1.07, "ωB97M-V": -0.84}], "agreement": {"margin": 0.05, "all methods": {"on_each_member's_sign": {"agree": 3, "disagree": 0}, "on_each_pair's_order": {"agree": 2, "disagree": 0, "too_close_to_tell": 1}}, "rev-vdW-DF2 against r²SCAN+rVV10": {"on_each_member's_sign": {"agree": 3, "disagree": 0}, "on_each_pair's_order": {"agree": 2, "disagree": 0, "too_close_to_tell": 1}, "mean_difference": 0.05, "mean_absolute_difference_as_percent_of_the_mean_size": 9.4, "mean_absolute_difference_in_changes_between_members_as_percent_of_their_mean_size": 9.5}, "RPBE-D3 against r²SCAN+rVV10": {"on_each_member's_sign": {"agree": 3, "disagree": 0}, "on_each_pair's_order": {"agree": 2, "disagree": 0, "too_close_to_tell": 1}, "mean_difference": -0.117, "mean_absolute_difference_as_percent_of_the_mean_size": 21.9, "mean_absolute_difference_in_changes_between_members_as_percent_of_their_mean_size": 19.0}, "HSE06-D3 against r²SCAN+rVV10": {"on_each_member's_sign": {"agree": 3, "disagree": 0}, "on_each_pair's_order": {"agree": 2, "disagree": 0, "too_close_to_tell": 1}, "mean_difference": -0.28, "mean_absolute_difference_as_percent_of_the_mean_size": 52.5, "mean_absolute_difference_in_changes_between_members_as_percent_of_their_mean_size": 114.3}, "ωB97M-V against r²SCAN+rVV10": {"on_each_member's_sign": {"agree": 2, "disagree": 0}, "on_each_pair's_order": {"agree": 1, "disagree": 0}, "mean_difference": -0.14, "mean_absolute_difference_as_percent_of_the_mean_size": 24.6, "mean_absolute_difference_in_changes_between_members_as_percent_of_their_mean_size": 30.0}}}]}